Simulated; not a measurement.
{"series": "Local modes of Si_Ga–H_i(0) across hosts", "what_changes": "the host", "about": "These values are gathered from the members' own records, and the series may have further members that aren't given here. A pair of members is compared in the methods that have both. The methods disagree on it if two put it in opposite orders, each by more than any stated margin, and it's otherwise too close to tell if one is within that margin. Signs are counted likewise. A percentage is null where the mean size is within the margin. Agreement between methods doesn't show that they're right.", "quantities": [{"quantity": "the harmonic wavenumber of the highest local vibrational mode of the defect's light atoms and their neighbours, in cm⁻¹", "methods_and_checks": ["Plane-wave PAW DFT in VASP, by finite displacements, in cells of 64 to 224 sites. Each method relaxes the defect itself, on one fixed lattice. A mode counts as local only outside the host's phonon bands, so a defect with none may still vibrate faster than one whose mode lies in a gap between them. Another method's value is for the mode that is highest in r²SCAN, though it may not be that method's own highest. It's r²SCAN's value times their ratio, which may be from a smaller cell or fewer k-points. A small v is a vacancy. For modes of H, r²SCAN passed a check against 43 measured lines, mostly stretches, in Si, Ge, III–V and II–VI compounds and oxides. Taking the anharmonic fundamental where one is given, it was 3.3% off on average and 12% at worst, and its changes between defects in one host were 15% off, with the right sign in all 61 that were over 3%. Ten of those stretches have only a harmonic value, which was 5% too high on average. With the same anharmonic shifts, HSE06 was about 4% off (mostly too high), PBEsol 6% (mostly too low) and RPBE 3%."], "members": [{"member": "In₀.₅Ga₀.₅As, with In and Ga in alternate (001) planes (the real alloy is mostly random)", "note": "In r²SCAN it lies 628% above the host's phonon bands. The light atom with the largest share is H (97%), which is nearest to Si at 1.52 Å.", "r²SCAN": 1946.0, "HSE06": 1942.0, "PBEsol": 1822.0, "RPBE": 1887.0}, {"member": "wurtzite GaN", "note": "In r²SCAN it lies 138% above the host's phonon bands. The light atom with the largest share is H (97%), which is nearest to Si at 1.59 Å and Ga at 1.93 Å.", "r²SCAN": 1764.0, "HSE06": 1764.0, "PBEsol": 1701.0, "RPBE": 1734.0}, {"member": "zinc-blende GaAs", "note": "In r²SCAN it lies 569% above the host's phonon bands. The light atom with the largest share is H (97%), which is nearest to Si at 1.52 Å.", "r²SCAN": 1908.0, "HSE06": 1882.0, "PBEsol": 1779.0, "RPBE": 1832.0}, {"member": "zinc-blende GaP", "note": "In r²SCAN it lies 359% above the host's phonon bands. The light atom with the largest share is H (97%), which is nearest to Si at 1.54 Å.", "r²SCAN": 1827.0, "HSE06": 1801.0, "PBEsol": 1690.0, "RPBE": 1750.0}, {"member": "β-Ga₂O₃", "note": "In r²SCAN it lies 138% above the host's phonon bands. The light atom with the largest share is H (97%), which is nearest to Si at 1.55 Å and Ga at 1.73 Å.", "r²SCAN": 1924.0, "HSE06": 1917.0, "PBEsol": 1831.0, "RPBE": 1916.0}], "agreement": {"margin": 10.0, "all methods": {"on_each_member's_sign": {"agree": 5, "disagree": 0}, "on_each_pair's_order": {"agree": 8, "disagree": 2}}, "HSE06 against r²SCAN": {"on_each_member's_sign": {"agree": 5, "disagree": 0}, "on_each_pair's_order": {"agree": 10, "disagree": 0}, "mean_difference": -12.6, "mean_absolute_difference_as_percent_of_the_mean_size": 0.7, "mean_absolute_difference_in_changes_between_members_as_percent_of_their_mean_size": 16.1}, "PBEsol against r²SCAN": {"on_each_member's_sign": {"agree": 5, "disagree": 0}, "on_each_pair's_order": {"agree": 8, "disagree": 1, "too_close_to_tell": 1}, "mean_difference": -109.0, "mean_absolute_difference_as_percent_of_the_mean_size": 5.8, "mean_absolute_difference_in_changes_between_members_as_percent_of_their_mean_size": 39.9}, "RPBE against r²SCAN": {"on_each_member's_sign": {"agree": 5, "disagree": 0}, "on_each_pair's_order": {"agree": 9, "disagree": 1}, "mean_difference": -50.0, "mean_absolute_difference_as_percent_of_the_mean_size": 2.7, "mean_absolute_difference_in_changes_between_members_as_percent_of_their_mean_size": 39.9}}}]}